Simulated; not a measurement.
{"material": "I4/mmm CaO₂(001) on P2₁/c La₂SiO₅(100)", "family": "junctions of semiconductors and insulators", "design": {"substrate": "La2SiO5", "film": "CaO2", "fit": 1}, "method": "One abrupt interface between two stoichiometric slabs in vacuum, at 0 K, with the film strained to the substrate. Indices are on the axes of each space group's standard setting. Each crystal was relaxed beforehand in r²SCAN+rVV10 in VASP. The learned potential PET-MAD ranked its faces and endings, and with D3 chose the arrangement, and but for magnetic metals and some other magnets set the film's thinning and inner displacements and each slab's far face, which DFT holds as they are. r²SCAN+rVV10 in our DFT code (PAW, 480 eV, dipole correction) relaxed up to 6 Å on each side of the interface, and the same atoms of each slab alone, for up to three pairs of endings. The values are those of the pair with the highest work of separation less the cost of its two cuts, which is the potential's less what the bare slabs gain in DFT. Band edges are those of the unstrained bulk crystals in HSE06, plus any spin–orbit shift, lined up by the atoms' potentials in each slab's middle, and followed to the interface along any field there. The spin–orbit shifts of La₂SiO₅ are from r²SCAN in VASP.", "check_against_measurements": {"summary": "The valence offsets were compared with published measurements on 103 pairs, whatever face was measured, and the conduction offsets on 40, many of them derived from measured gaps. They were 0.91 and 0.93 eV off (root mean square). Half of the valence offsets were within 0.38 eV, but 19 missed by over 1 eV, and the worst by 3.9 eV. Sorted afterwards, those with a face that is said to be made neutral by a partly filled plane, or with a warning of a field, did no better than predicting no change, and those with a gap of over 6 eV were about 1.2 eV off. The work and the dipole are unchecked. About a fifth of the library was added after this comparison: most of its magnets, ordered alloys and semimetals, every crystal of over 24 atoms, and those with Pr, Nd or a noble gas.", "properties": {"valence offset": {"bar": "missed, with a mean error in a change of 0.92 eV, against a bar of 0.35 and 1.76 for predicting no change", "least_change_taken_as_resolved": "0.95 eV"}, "conduction offset": {"bar": "missed, with a mean error in a change of 0.70 eV, against a bar of 0.35 and 1.42 for predicting no change", "least_change_taken_as_resolved": "0.95 eV"}}}, "known_limit": "Our DFT code often warns that a k-mesh, which is shifted off Γ, lacks the crystal's symmetry. For 107 bulk crystals with that warning, the HSE06 gaps were within 0.1 eV of VASP's. Its effect on the slabs is untested.", "warnings": ["Only those faces of La₂SiO₅ that have small cells were tried, so it may have one of lower energy.", "Nothing tests how far the two crystals would react in time, or whether this interface could be grown. Other faces, endings or oxygen contents can give very different values."], "caution": "Some of these results are doubtful; see the notes after them.", "substrate": {"formula": "La2SiO5", "space_group": "P2_1/c", "lattice_lengths_A": [9.279, 7.502, 7.012], "face": "(100)", "cells_in_the_ending": 1, "outer_planes_before_relaxing": "La₂O₂, O₂ at 0.4 Å, Si₂O₂ at 1.0 Å, O₄ at 2.6 Å", "on_the_relaxed_bare_face": "each element's outermost atom lies at a depth of 0.0 Å for O, 0.1 Å for La and 0.6 Å for Si", "hse06_gap_eV": 6.24, "r2scan_rvv10_gap_without_spin_orbit_coupling_eV": 5.07, "spin_orbit_coupling_included": true, "bare_ionisation_energy_eV": 6.05, "bare_electron_affinity_eV": -0.2}, "film": {"formula": "CaO2", "space_group": "I4/mmm", "lattice_lengths_A": [3.273, 3.273, 6.634], "face": "(001)", "cells_in_the_ending": 1, "outer_planes_before_relaxing": "O, Ca at 0.8 Å, O at 1.5 Å", "on_the_relaxed_bare_face": "each element's outermost atom lies at a depth of 0.0 Å for O and 0.8 Å for Ca", "note": "The lattice lengths are the unstrained crystal's, and the bare levels the strained film's.", "hse06_gap_eV": 5.02, "r2scan_rvv10_gap_without_spin_orbit_coupling_eV": 3.51, "spin_orbit_coupling_included": false, "bare_ionisation_energy_eV": 6.41, "bare_electron_affinity_eV": 1.39}, "fit": "5 cells of CaO₂(001) on 1 of La₂SiO₅(100), with [2-10] along [001], in 52.6 Å² and 186 atoms; the film is strained by +2.5% and −4.2% in the plane and +1.1% along its normal", "values": {"valence_offset_eV": 0.41, "conduction_offset_eV": -0.81, "work_of_separation_J_per_m2": 0.98, "shortest_distance_across_A": 2.32, "interface_dipole_eV": 0.77, "alignment": "straddling (type I), with the lower conduction edge in CaO₂ and the higher valence edge in CaO₂"}, "standard_errors": {}, "definitions": {"valence_offset_eV": "The film's valence edge less the substrate's.", "conduction_offset_eV": "The film's conduction edge less the substrate's.", "work_of_separation_J_per_m2": "The energy to part the interface into two relaxed slabs, with the film still strained.", "shortest_distance_across_A": "The shortest distance between an atom of the substrate and one of the film.", "interface_dipole_eV": "How far joining raises the film's levels against the substrate's, from where a common vacuum level puts them."}, "search": ["the learned potential PET-MAD, with D3's dispersion, relaxed 32 placings, and has a work of separation of 0.96 J/m² for this one", "La₂SiO₅ ends, before relaxing and in one cell of its face, in La₂O₂, O₂ at 0.4 Å, Si₂O₂ at 1.0 Å, O₄ at 2.6 Å", "CaO₂ ends, before relaxing and in one cell of its face, in O, Ca at 0.8 Å, O at 1.5 Å"], "other_endings": [], "bonding": "shortest distance across 2.32 Å (O–La, the film's atom first); contacts within 1.17 times their covalent radii and 0.7 Å of both atoms' shortest: O–La 9.5 per nm² at 2.32–3.09 Å, Ca–O 5.7 per nm² at 2.33–2.49 Å", "structure": {"cell_A": [[7.012, 0.0, 0.0], [0.0, 7.502, 0.0], [0.0, 0.0, 60.48]], "symbols": "O O La La O O Si Si O O O O O O La La La La O O O O O O Si Si O O La La O O O O La La O O Si Si O O O O O O La La La La O O O O O O Si Si O O La La O O O O La La O O Si Si O O O O O O La La La La O O O O O O Si Si O O La La O O O Ca O O Ca O O Ca O O Ca O O Ca O O Ca O O Ca O O Ca O O Ca O O Ca O O Ca O O Ca O O Ca O O Ca O O Ca O O Ca O O Ca O O Ca O O Ca O O Ca O O Ca O O Ca O O Ca O O Ca O O Ca O O Ca O O Ca O O Ca O O Ca O O Ca O", "substrate_atoms": 96, "positions_from_the_learned_potential_A": [[3.19, 2.06, 7.85], [6.69, 1.68, 7.86], [3.08, 4.42, 7.83], [6.58, 6.83, 7.82], [5.38, 4.18, 7.81], [1.88, 7.06, 7.8], [3.0, 0.57, 8.44], [6.5, 3.17, 8.44], [0.81, 4.18, 8.47], [4.32, 7.07, 8.47], [2.75, 0.82, 10.08], [6.26, 2.93, 10.08], [3.13, 4.63, 10.08], [6.64, 6.61, 10.08], [0.79, 4.69, 10.96], [4.3, 6.56, 10.96], [4.02, 2.74, 11.21], [0.52, 1.01, 11.2], [1.76, 2.82, 12.09], [5.26, 0.93, 12.09], [2.02, 6.49, 12.16], [5.53, 4.76, 12.16], [4.12, 3.22, 13.67], [0.61, 0.53, 13.67], [1.83, 6.92, 13.72], [5.33, 4.34, 13.72], [6.6, 3.47, 14.3], [3.09, 0.28, 14.3], [1.92, 2.6, 14.52], [5.43, 1.15, 14.52], [1.59, 5.65, 14.68], [5.09, 5.61, 14.68], [0.29, 1.86, 16.31], [3.79, 1.89, 16.31], [6.96, 4.91, 16.47], [3.46, 6.35, 16.47], [2.29, 4.03, 16.68], [5.79, 7.22, 16.68], [0.05, 0.58, 17.26], [3.55, 3.17, 17.26], [4.77, 4.28, 17.31], [1.26, 6.97, 17.31], [6.86, 0.99, 18.84], [3.36, 2.76, 18.84], [0.12, 4.7, 18.89], [3.62, 6.55, 18.89], [4.86, 4.69, 19.79], [1.36, 6.57, 19.79], [1.06, 2.82, 19.99], [4.57, 0.94, 19.99], [5.81, 2.8, 20.88], [2.3, 0.95, 20.88], [6.07, 6.51, 20.94], [2.57, 4.74, 20.94], [1.16, 3.22, 22.46], [4.66, 0.53, 22.46], [5.88, 6.92, 22.51], [2.37, 4.34, 22.51], [3.64, 3.47, 23.09], [0.13, 0.28, 23.09], [5.97, 2.6, 23.31], [2.47, 1.15, 23.31], [5.64, 5.65, 23.47], [2.13, 5.61, 23.47], [4.34, 1.86, 25.1], [0.83, 1.89, 25.1], [4.0, 4.91, 25.26], [0.5, 6.35, 25.26], [6.34, 4.03, 25.48], [2.83, 7.22, 25.48], [4.1, 0.58, 26.06], [0.59, 3.17, 26.06], [1.8, 4.28, 26.11], [5.31, 6.97, 26.11], [3.9, 1.01, 27.61], [0.4, 2.76, 27.62], [4.15, 4.68, 27.65], [0.68, 6.53, 27.65], [1.88, 4.69, 28.62], [5.39, 6.52, 28.56], [5.11, 2.82, 28.79], [1.61, 0.92, 28.81], [2.87, 2.77, 29.67], [6.32, 0.9, 29.57], [3.12, 6.57, 29.63], [6.61, 4.78, 29.8], [5.17, 3.23, 31.25], [1.64, 0.34, 31.35], [2.95, 6.83, 31.26], [6.52, 4.2, 31.35], [0.66, 3.05, 31.54], [4.14, 0.3, 31.79], [2.92, 2.76, 32.05], [6.36, 0.97, 31.92], [2.7, 5.4, 31.95], [6.54, 5.35, 32.46], [0.39, 1.71, 52.68], [6.7, 6.97, 51.86], [0.4, 1.72, 51.16], [6.7, 6.97, 49.29], [0.39, 1.72, 48.52], [6.7, 6.98, 47.79], [0.39, 1.73, 45.94], [6.7, 6.98, 45.19], [0.39, 1.73, 44.43], [6.7, 6.98, 42.59], [0.39, 1.73, 41.83], [6.7, 6.98, 41.08], [0.39, 1.73, 39.23], [6.7, 6.94, 38.59], [0.36, 1.76, 37.74], [6.77, 6.84, 35.29], [0.47, 1.67, 35.43], [6.55, 0.11, 34.05], [1.79, 6.21, 52.68], [1.1, 3.97, 51.86], [1.8, 6.22, 51.16], [1.09, 3.97, 49.29], [1.79, 6.22, 48.52], [1.09, 3.98, 47.79], [1.79, 6.23, 45.94], [1.09, 3.98, 45.19], [1.79, 6.23, 44.43], [1.09, 3.98, 42.59], [1.79, 6.23, 41.83], [1.09, 3.98, 41.08], [1.79, 6.23, 39.23], [1.08, 4.01, 38.56], [1.76, 6.23, 37.72], [1.02, 4.13, 35.58], [1.51, 6.01, 33.87], [1.2, 3.57, 34.18], [4.6, 0.21, 52.68], [3.9, 5.47, 51.86], [4.6, 0.22, 51.16], [3.89, 5.47, 49.29], [4.59, 0.22, 48.52], [3.9, 5.48, 47.79], [4.6, 0.23, 45.94], [3.9, 5.48, 45.19], [4.6, 0.23, 44.43], [3.9, 5.48, 42.59], [4.6, 0.23, 41.83], [3.9, 5.48, 41.08], [4.6, 0.23, 39.23], [3.9, 5.5, 38.37], [4.67, 0.29, 37.72], [4.2, 5.41, 35.93], [4.46, 0.11, 35.16], [3.73, 5.47, 34.51], [6.0, 4.71, 52.68], [5.3, 2.47, 51.86], [6.0, 4.72, 51.16], [5.29, 2.47, 49.29], [6.0, 4.72, 48.52], [5.3, 2.48, 47.79], [6.0, 4.73, 45.94], [5.3, 2.48, 45.19], [6.0, 4.73, 44.43], [5.3, 2.48, 42.59], [6.0, 4.73, 41.83], [5.3, 2.48, 41.08], [6.0, 4.73, 39.23], [5.3, 2.49, 38.67], [6.0, 4.67, 37.73], [5.28, 2.42, 35.36], [5.94, 4.61, 34.6], [4.9, 2.59, 33.91], [3.2, 3.21, 52.68], [2.5, 0.97, 51.86], [3.2, 3.22, 51.16], [2.49, 0.97, 49.29], [3.19, 3.22, 48.52], [2.49, 0.98, 47.79], [3.2, 3.23, 45.94], [2.5, 0.98, 45.19], [3.2, 3.23, 44.43], [2.49, 0.98, 42.59], [3.2, 3.23, 41.83], [2.49, 0.98, 41.08], [3.2, 3.23, 39.23], [2.49, 0.93, 38.46], [3.18, 3.16, 37.75], [2.6, 1.18, 35.8], [3.2, 3.41, 35.5], [2.38, 0.8, 34.35]], "relaxed_positions_A": [[3.19, 2.06, 7.85], [6.69, 1.68, 7.86], [3.08, 4.42, 7.83], [6.58, 6.83, 7.82], [5.38, 4.18, 7.81], [1.88, 7.06, 7.8], [3.0, 0.57, 8.44], [6.5, 3.17, 8.44], [0.81, 4.18, 8.47], [4.32, 7.07, 8.47], [2.75, 0.82, 10.08], [6.26, 2.93, 10.08], [3.13, 4.63, 10.08], [6.64, 6.61, 10.08], [0.79, 4.69, 10.96], [4.3, 6.56, 10.96], [4.02, 2.74, 11.21], [0.52, 1.01, 11.2], [1.76, 2.82, 12.09], [5.26, 0.93, 12.09], [2.02, 6.49, 12.16], [5.53, 4.76, 12.16], [4.12, 3.22, 13.67], [0.61, 0.53, 13.67], [1.83, 6.92, 13.72], [5.33, 4.34, 13.72], [6.6, 3.47, 14.3], [3.09, 0.28, 14.3], [1.92, 2.6, 14.52], [5.43, 1.15, 14.52], [1.59, 5.65, 14.68], [5.09, 5.61, 14.68], [0.29, 1.86, 16.31], [3.79, 1.89, 16.31], [6.96, 4.91, 16.47], [3.46, 6.35, 16.47], [2.29, 4.03, 16.68], [5.79, 7.22, 16.68], [0.05, 0.58, 17.26], [3.55, 3.17, 17.26], [4.77, 4.28, 17.31], [1.26, 6.97, 17.31], [6.86, 0.99, 18.84], [3.36, 2.76, 18.84], [0.12, 4.7, 18.89], [3.62, 6.55, 18.89], [4.86, 4.69, 19.79], [1.36, 6.57, 19.79], [1.06, 2.82, 19.99], [4.57, 0.94, 19.99], [5.81, 2.8, 20.88], [2.3, 0.95, 20.88], [6.07, 6.51, 20.94], [2.57, 4.74, 20.94], [1.16, 3.22, 22.46], [4.66, 0.53, 22.46], [5.88, 6.92, 22.51], [2.37, 4.34, 22.51], [3.64, 3.47, 23.09], [0.13, 0.28, 23.09], [5.97, 2.6, 23.31], [2.47, 1.15, 23.31], [5.64, 5.65, 23.47], [2.13, 5.61, 23.47], [4.34, 1.86, 25.1], [0.83, 1.89, 25.1], [4.0, 4.91, 25.26], [0.5, 6.35, 25.26], [6.34, 4.03, 25.48], [2.83, 7.22, 25.48], [4.1, 0.58, 26.06], [0.59, 3.17, 26.06], [1.8, 4.28, 26.11], [5.31, 6.97, 26.11], [3.9, 1.01, 27.62], [0.4, 2.76, 27.64], [4.15, 4.67, 27.69], [0.68, 6.54, 27.69], [1.89, 4.69, 28.61], [5.4, 6.53, 28.54], [5.12, 2.82, 28.79], [1.62, 0.92, 28.82], [2.88, 2.77, 29.7], [6.33, 0.9, 29.6], [3.13, 6.58, 29.67], [6.62, 4.78, 29.82], [5.18, 3.22, 31.29], [1.65, 0.33, 31.41], [2.96, 6.82, 31.29], [6.52, 4.2, 31.37], [0.66, 3.06, 31.6], [4.15, 0.27, 31.87], [2.93, 2.76, 32.05], [6.37, 0.97, 31.93], [2.71, 5.38, 31.99], [6.53, 5.35, 32.49], [0.39, 1.76, 52.68], [6.71, 7.02, 51.86], [0.4, 1.77, 51.17], [6.7, 7.02, 49.3], [0.39, 1.77, 48.53], [6.7, 7.03, 47.79], [0.39, 1.77, 45.95], [6.7, 7.03, 45.19], [0.39, 1.77, 44.44], [6.7, 7.03, 42.6], [0.39, 1.77, 41.84], [6.7, 7.03, 41.09], [0.39, 1.77, 39.24], [6.68, 6.95, 38.58], [0.31, 1.7, 37.76], [6.76, 6.85, 35.33], [0.46, 1.69, 35.46], [6.57, 0.13, 34.09], [1.8, 6.26, 52.68], [1.1, 4.02, 51.86], [1.8, 6.27, 51.17], [1.09, 4.02, 49.3], [1.79, 6.27, 48.53], [1.1, 4.03, 47.79], [1.8, 6.28, 45.95], [1.1, 4.03, 45.19], [1.8, 6.28, 44.44], [1.09, 4.02, 42.6], [1.8, 6.28, 41.84], [1.1, 4.03, 41.09], [1.8, 6.28, 39.24], [1.07, 4.01, 38.5], [1.73, 6.2, 37.74], [1.0, 4.11, 35.69], [1.49, 6.04, 33.85], [1.16, 3.61, 34.27], [4.6, 0.26, 52.68], [3.9, 5.52, 51.86], [4.61, 0.27, 51.17], [3.89, 5.52, 49.3], [4.6, 0.27, 48.53], [3.9, 5.53, 47.79], [4.6, 0.27, 45.95], [3.9, 5.53, 45.19], [4.6, 0.27, 44.44], [3.9, 5.53, 42.6], [4.6, 0.27, 41.84], [3.9, 5.53, 41.09], [4.6, 0.27, 39.24], [3.89, 5.5, 38.33], [4.64, 0.25, 37.74], [4.2, 5.44, 35.95], [4.45, 0.14, 35.08], [3.71, 5.48, 34.54], [6.0, 4.76, 52.68], [5.3, 2.52, 51.86], [6.01, 4.77, 51.17], [5.3, 2.52, 49.3], [6.0, 4.77, 48.53], [5.3, 2.52, 47.79], [6.0, 4.78, 45.95], [5.3, 2.52, 45.19], [6.0, 4.78, 44.44], [5.3, 2.52, 42.6], [6.0, 4.78, 41.84], [5.3, 2.52, 41.09], [6.0, 4.78, 39.24], [5.28, 2.5, 38.66], [5.98, 4.64, 37.75], [5.27, 2.44, 35.43], [5.93, 4.61, 34.62], [4.89, 2.57, 33.98], [3.2, 3.26, 52.68], [2.5, 1.02, 51.86], [3.2, 3.27, 51.17], [2.49, 1.02, 49.3], [3.2, 3.27, 48.53], [2.5, 1.02, 47.79], [3.2, 3.27, 45.95], [2.5, 1.02, 45.19], [3.2, 3.27, 44.44], [2.5, 1.02, 42.6], [3.2, 3.28, 41.84], [2.5, 1.02, 41.09], [3.2, 3.27, 39.24], [2.48, 0.91, 38.38], [3.15, 3.13, 37.77], [2.61, 1.2, 35.84], [3.18, 3.43, 35.52], [2.35, 0.83, 34.4]], "largest_force_eV_per_A": 0.055}, "notes_on_the_results": {"warnings": ["The joined cell has rearranged, moving an atom of Ca in CaO₂ by 1.3 Å, and another search could end elsewhere.", "The comparison with measurements had no search of the whole zone, and took every spin–orbit shift from r²SCAN, so it doesn't test how the edges of CaO₂ are found here."]}, "run_times": ["structure search with the learned potential PET-MAD and D3 (186 atoms): 335 s on 16 vCPUs (AMD EPYC).", "r²SCAN+rVV10 potentials and edges of a bulk crystal in our DFT code, 2 runs (3 to 32 atoms): 4 to 19 s each on 16 vCPUs (AMD EPYC, Intel Xeon).", "HSE06 band edges of a bulk crystal in our DFT code (32 atoms): 12 s on 60 vCPUs (AMD EPYC).", "HSE06 band edges of a bulk crystal in our DFT code (3 atoms): 6 s on 16 vCPUs (AMD EPYC).", "r²SCAN+rVV10 relaxation of a slab in our DFT code, 3 runs (90 to 186 atoms): 91 to 704 s each on 16 vCPUs (Intel Xeon).", "r²SCAN+rVV10 single point of a slab in our DFT code, 3 runs (90 to 186 atoms): 84 to 463 s each on 16 vCPUs (Intel Xeon).", "HSE06 band edges of La₂SiO₅, at listed points and over the zone, in our DFT code (32 atoms): 32 s on 16 vCPUs (AMD EPYC).", "HSE06 band edges of CaO₂, at listed points and over the zone, in our DFT code (3 atoms): 11 s on 16 vCPUs (AMD EPYC)."]}